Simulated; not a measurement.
{"formula": "Y3RhGa5", "space_group": "P-62m", "property": "Bader charges", "method": {"name": "r²SCAN, with Bader's analysis of the density", "program": "our DFT code", "known_error": "In our tests on over 100 crystals, our DFT code's and VASP's mean charges of an element differed by 0.01 e in the median, and by about 0.3 e at most, in perchlorates, where our DFT code's match a calculation with all the electrons."}, "notes": ["Sites are numbered by element in the order of the structure's list, and are given only where an element's atoms differ by 0.05 e or more.", "A Bader charge is not an oxidation state: in a salt it's usually smaller, and in an alloy it also counts how the atoms share the space.", "Our own script averages the atoms' charges, and gives any maximum of the density on a bond between two like atoms of a non-metal or metalloid to those atoms.", "Electrons between the atoms, as in an electride, count as an atom's unless the density has a maximum there."], "structure": {"cell": {"a": 6.894, "c": 4.29}, "sites": [["Y", "3f", 0.4118, 0, 0], ["Rh", "1a", 0, 0, 0], ["Ga", "2d", "1/3", "2/3", 0.5], ["Ga", "3g", 0.7651, 0, 0.5]], "relaxed_in": "r²SCAN", "starting_structure": "a guess, made by putting other elements into another crystal's structure, and relaxing or resizing it with learned potentials"}, "values": {"mean_charges_e": {"Y": 1.6, "Rh": -1.33, "Ga": -0.7}, "charges_of_unlike_sites_e": {"Ga1": -1.32, "Ga2": -0.28}, "mean_basin_volumes_Å3": {"Y": 15.9, "Rh": 22.5, "Ga": 21.3}}, "ground_state": {"method": "r²SCAN", "program": "our DFT code", "energy_above_hull_meV_per_atom": 0, "magnetic_order": "none"}, "run_times": {"this_property": ["Our DFT code, r²SCAN single point with Bader charges (9 atoms, 588 k-points): 29 s on 4 vCPUs (AMD EPYC)."]}}